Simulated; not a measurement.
{"property": "how strain changes a point defect's energies", "host": "rhombohedral LaAlO3", "formula": "LaAlO3", "defect": "Mg on a site of Al", "symbol": "Mg_Al", "method": "Plane-wave PAW DFT, in a supercell of 160 sites with one k-point away from Γ, Gaussian smearing of 0.01 eV and no symmetry, at 0 K and without vibrations, dispersion or spin–orbit coupling. Each charge starts from its own lowest site, structure and spin, which a search of many sites, rebonded shapes and random moves had found in r²SCAN and HSE06, without strain and with an older build. HSE06 relaxed the atoms to 0.005 eV/Å without strain, and to 0.01 at each strain of the series. DD-r²SCAN, r²SCAN and HSEsol each moved the atoms again, without strain. Each method has its own lattice and elastic constants, and its cutoff's middle is 510 eV in HSE06, 570 eV in DD-r²SCAN, 570 eV in r²SCAN and 570 eV in HSEsol. DD-r²SCAN is a dielectric-dependent global hybrid on r²SCAN, whose 22.6% of exact exchange is the inverse of r²SCAN's optical permittivity. Each relaxed cell was searched for lower electronic states, with an open shell's net spin held. A strained one starts from the unstrained structure and magnetic order, so another form may come lower under strain. Dipoles come from the stress less the perfect supercell's, averaged over the defect's own symmetry. Charged formation energies have Kumagai and Oba's correction, with r²SCAN's static permittivity and its slope in the strain. Their dipoles take the band edge's own slope, in place of the program's estimated offset.", "known_error": "Against measurements, and as a share of their mean size, HSE06 missed the volumes of 12 dopants in Si, Ge, GaAs and diamond by 20% on average, the pressure shifts of 16 levels in Si, Ge, GaAs and InP by 19%, and the traceless dipoles of 6 defects in Si and diamond by 26%, with every clear sign right. Most of those levels' shifts are largely the band's own. No other host was checked, and so no oxide or nitride.", "definitions": "Strain and stress are positive in tension. The conventional cell's a lies along x and its b in the plane of x and y, and tensors are listed as xx, yy, zz, yz, xz and xy. The elastic dipole is minus the formation energy's slope in the strain, with the atoms' chemical potentials fixed. The relaxation volume is that energy's slope in the pressure, where 1 Å³ is 6.24 meV/GPa. It's the crystal's change of volume at a fixed number of sites. An atom's listed neighbours are only its nearest, and may leave out bonds that are over about a tenth longer. A charged defect's values depend on where its electrons go, and have the Fermi level tied to the valence band's top unless they name the conduction band. Where a strain splits either edge, dipoles and slopes take its mean, while the series takes the highest valence state and the lowest conduction one. Under biaxial strain the crystal is a film on the named plane with a free face, and under uniaxial stress a bar along the named direction with free sides, both by linear elasticity. Slopes are for the printed orientation under each equivalent plane or direction. The series takes at each sign the one that lowers the energy most, as if the defect could turn. Each charge is oriented and turned by itself, so the difference of two charges' printed slopes needn't be a level's. The values hold only for the printed form and its copies under the host's symmetry. Any form on an unlike site or along an unlike bond wasn't strained, though it can lie close in energy and have slopes of the other sign.", "notes": ["This host's stress is far from linear in a strain of 1%, so its elastic constants, and the volumes and slopes that rest on them, are rough.", "By the search it can also take the charge +2, at which it wasn't strained.", "All the methods share a supercell and k-point that needn't have the host's symmetry. Where an unpaired electron has nearly equal orbitals to choose from, that can pick one or turn the dipole.", "r²SCAN has no value for the charge +1, since a carrier spread over the supercell.", "The series has no value for the charge +1 at a biaxial strain of -2% and a biaxial strain of -1%, since the whole supercell distorted, so the strained host may not be stable around it.", "r²SCAN has no value for the charge 0, since a carrier spread over the supercell.", "The series has no value for the charge 0 at a biaxial strain of -2% and a biaxial strain of -1%, since the whole supercell distorted, so the strained host may not be stable around it.", "At a biaxial strain of -2% in HSE06, the charge -1 may have changed its form, as its energy is 37 meV lower than the stresses account for."], "host_crystal": {"space_group": "R-3c", "a_b_c_Å": {"HSE06": [5.359, 5.359, 13.07], "DD-r²SCAN": [5.341, 5.341, 13.046], "r²SCAN": [5.369, 5.369, 13.111], "HSEsol": [5.32, 5.32, 12.979]}, "volume_per_atom_Å3": {"HSE06": 10.83, "DD-r²SCAN": 10.74, "r²SCAN": 10.91, "HSEsol": 10.6}, "bulk_modulus_GPa": {"HSE06": 200, "DD-r²SCAN": 211, "r²SCAN": 200, "HSEsol": 211}, "elastic_constants_in_HSE06_GPa": {"C11": 333, "C12": 166, "C13": 95, "C14": 47, "C24": -47, "C33": 425, "C44": 115, "C56": 47, "C66": 83}, "band_gap_eV": {"HSE06": 5.46, "DD-r²SCAN": 6.22, "r²SCAN": 4.39, "HSEsol": 5.35}, "gap_under_pressure_meV_per_GPa": {"HSE06": -9.1, "DD-r²SCAN": -8.3, "r²SCAN": -5.9, "HSEsol": -11.1}, "dipole_to_add_per_unit_charge_for_the_conduction_band_in_HSE06_eV": [-3.9, -3.9, 2.6, 0.0, 0.0, 0.0]}, "states": [{"charge": 1, "net_spin_μB": 2, "structure_in_HSE06": {"point_group_within_0.04_Å": "1", "in_words": "One Mg has 6 O at 1.97 to 2.09 Å, and lies on a site of Al, which in the perfect crystal has 6 neighbours at a mean 1.90 Å. The largest moments, in μB, are 0.42 on O, 0.41 on O, 0.41 on O and 0.39 on O.", "nearest_atoms_Å": ["Mg 0.00 0.00 0.00", "O 1.24 1.02 -1.14", "O -0.30 1.61 1.11", "O 1.49 -0.65 1.12", "O -1.31 -1.05 1.06", "O 0.29 -1.61 -1.27", "O -1.58 0.51 -1.26", "O 1.38 -2.42 -3.16", "O -2.82 -0.01 -3.17"]}, "Bader_charges_and_volumes_in_HSE06": "Mg +1.74 e and 4.1 Å³; the perfect host's Al +2.59 e and 3.1 Å³; the perfect host's La +2.19 e and 16.3 Å³; the perfect host's O -1.59 e and 11.6 Å³", "elastic_dipole_eV": {"HSE06": [11.3, 16.5, 4.5, -3.8, -0.1, -0.2], "DD-r²SCAN": [12.0, 16.8, 4.5, -4.2, -0.2, -0.1], "HSEsol": [11.0, 16.4, 4.1, -3.9, -0.1, -0.3]}, "relaxation_volume_Å3": {"HSE06": 8.8, "DD-r²SCAN": 8.6, "HSEsol": 8.1}, "relaxation_volume_with_the_Fermi_level_at_the_conduction_band_Å3": {"HSE06": 7.3, "DD-r²SCAN": 7.2, "HSEsol": 6.3}, "slopes_of_the_formation_energy": {"meV_per_%_of_biaxial_strain": {"(0 0 1)": {"HSE06": -258, "DD-r²SCAN": -269, "HSEsol": -255}}, "meV_per_%_of_strain_under_uniaxial_stress": {"[1 0 0]": {"HSE06": -41, "DD-r²SCAN": -52, "HSEsol": -32}, "[1 1 0]": {"HSE06": -63, "DD-r²SCAN": -67, "HSEsol": -50}, "[0 1 0]": {"HSE06": -67, "DD-r²SCAN": -69, "HSEsol": -58}}}}, {"charge": 0, "net_spin_μB": 1, "structure_in_HSE06": {"point_group_within_0.04_Å": "1", "in_words": "One Mg has 6 O at 1.98 to 2.09 Å, and lies on a site of Al, which in the perfect crystal has 6 neighbours at a mean 1.90 Å. The largest moments, in μB, are 0.40 on O and 0.39 on O.", "nearest_atoms_Å": ["Mg 0.00 0.00 0.00", "O 0.21 -1.60 -1.14", "O 1.49 -0.59 1.15", "O -1.33 -0.98 1.11", "O 1.26 1.03 -1.14", "O -0.30 1.65 1.08", "O -1.56 0.56 -1.26", "O -2.81 0.01 -3.17"]}, "Bader_charges_and_volumes_in_HSE06": "Mg +1.74 e and 4.1 Å³", "elastic_dipole_eV": {"HSE06": [10.3, 12.7, 6.1, -2.0, -3.6, -2.0], "DD-r²SCAN": [10.8, 12.8, 6.1, -2.2, -4.0, -1.7], "HSEsol": [10.2, 12.3, 5.7, -2.1, -3.6, -2.0]}, "relaxation_volume_Å3": {"HSE06": 7.8, "DD-r²SCAN": 7.6, "HSEsol": 7.2}, "slopes_of_the_formation_energy": {"meV_per_%_of_biaxial_strain": {"(0 0 1)": {"HSE06": -203, "DD-r²SCAN": -209, "HSEsol": -199}}, "meV_per_%_of_strain_under_uniaxial_stress": {"[1 0 0]": {"HSE06": -39, "DD-r²SCAN": -48, "HSEsol": -34}, "[1 1 0]": {"HSE06": -40, "DD-r²SCAN": -48, "HSEsol": -32}, "[0 1 0]": {"HSE06": -55, "DD-r²SCAN": -51, "HSEsol": -43}}}}, {"charge": -1, "net_spin_μB": 0, "structure_in_HSE06": {"point_group_within_0.1_Å": "-3", "in_words": "One Mg has 6 O at 2.00 Å, and lies on a site of Al, which in the perfect crystal has 6 neighbours at a mean 1.90 Å.", "nearest_atoms_Å": ["Mg 0.00 0.00 0.00", "O -0.22 1.62 1.14", "O 0.22 -1.62 -1.14", "O -1.29 -1.00 1.14", "O 1.29 1.00 -1.14", "O 1.52 -0.62 1.14", "O -1.52 0.62 -1.14"]}, "Bader_charges_and_volumes_in_HSE06": "Mg +1.74 e and 4.0 Å³", "elastic_dipole_eV": {"HSE06": [9.5, 9.5, 8.6, 0.0, 0.0, 0.0], "DD-r²SCAN": [9.6, 9.6, 8.7, 0.0, 0.0, 0.0], "r²SCAN": [9.2, 9.2, 8.3, 0.0, 0.0, 0.0], "HSEsol": [9.4, 9.4, 8.3, 0.0, 0.0, 0.0]}, "relaxation_volume_Å3": {"HSE06": 7.4, "DD-r²SCAN": 7.1, "r²SCAN": 7.1, "HSEsol": 6.9}, "relaxation_volume_with_the_Fermi_level_at_the_conduction_band_Å3": {"HSE06": 8.8, "DD-r²SCAN": 8.4, "r²SCAN": 8.1, "HSEsol": 8.6}, "slopes_of_the_formation_energy": {"meV_per_%_of_biaxial_strain": {"(0 0 1)": {"HSE06": -152, "DD-r²SCAN": -154, "r²SCAN": -147, "HSEsol": -149}}, "meV_per_%_of_strain_under_uniaxial_stress": {"[1 0 0], [1 1 0], [0 1 0]": {"HSE06": -34, "DD-r²SCAN": -36, "r²SCAN": -33, "HSEsol": -27}}}}], "levels": [{"transition": "(+1/0)", "above_the_valence_band_eV": {"HSE06": 0.22, "DD-r²SCAN": 0.62, "HSEsol": 0.18}, "growth_of_its_distance_from_the_valence_band_meV_per_GPa": {"HSE06": -6, "DD-r²SCAN": -6, "HSEsol": -6}, "growth_of_its_distance_from_the_conduction_band_meV_per_GPa": {"HSE06": -3, "DD-r²SCAN": -2, "HSEsol": -6}}, {"transition": "(0/-1)", "above_the_valence_band_eV": {"HSE06": 0.29, "DD-r²SCAN": 0.68, "HSEsol": 0.25}, "growth_of_its_distance_from_the_valence_band_meV_per_GPa": {"HSE06": -3, "DD-r²SCAN": -3, "HSEsol": -2}, "growth_of_its_distance_from_the_conduction_band_meV_per_GPa": {"HSE06": -6, "DD-r²SCAN": -5, "HSEsol": -9}}], "agreement_of_the_methods": "Each of the defect's volumes and slopes has 3 to 4 methods. Of the 18 that aren't close to zero, they agree on every sign, and their range is a median 14% of the largest size. They agree on the order of the charges' volumes.", "series_in_HSE06": {"hydrostatic_pressure": {"volume_change_%": [-1.5, 0.0, 1.5], "pressure_GPa": [3.1, 0.0, -2.89], "band_gap_eV": [5.426, 5.456, 5.486], "charge_+1": {"change_in_formation_energy_meV": [163, 0, -165], "the_same_at_the_conduction_band_meV": [133, 0, -135], "mean_distance_from_Mg_to_its_6_nearest_O_Å": [1.996, 2.012, 2.028]}, "charge_0": {"change_in_formation_energy_meV": [146, 0, -147], "mean_distance_from_Mg_to_its_6_nearest_O_Å": [1.988, 2.003, 2.019]}, "charge_-1": {"change_in_formation_energy_meV": [137, 0, -137], "mean_distance_from_Mg_to_its_6_nearest_O_Å": [1.981, 1.996, 2.01]}, "(+1/0)_above_the_valence_band_eV": [0.206, 0.223, 0.241], "(0/-1)_above_the_valence_band_eV": [0.279, 0.288, 0.298]}, "biaxial_strain_on_(0 0 1)": {"strain_%": [-2.0, -1.0, 0.0, 1.0, 2.0], "stress_GPa": [-9.81, -4.72, 0.0, 4.4, 8.5], "volume_change_per_unit_strain": 1.55, "band_gap_eV": [5.244, 5.36, 5.456, 5.516, 5.526], "rise_of_the_valence_top_beyond_its_mean_slope_meV": [13, 3, 0, 23, 87], "charge_+1": {"change_in_formation_energy_meV": [null, null, 0, -241, -451], "the_same_at_the_conduction_band_meV": [null, null, 0, -181, -381], "mean_distance_from_Mg_to_its_6_nearest_O_Å": [null, null, 2.012, 2.031, 2.05]}, "charge_0": {"change_in_formation_energy_meV": [null, null, 0, -208, -423], "mean_distance_from_Mg_to_its_6_nearest_O_Å": [null, null, 2.003, 2.022, 2.04]}, "charge_-1": {"change_in_formation_energy_meV": [235, 147, 0, -177, -400], "mean_distance_from_Mg_to_its_6_nearest_O_Å": [1.968, 1.979, 1.996, 2.012, 2.03]}, "(+1/0)_above_the_valence_band_eV": [null, null, 0.223, 0.256, 0.252], "(0/-1)_above_the_valence_band_eV": [null, null, 0.288, 0.319, 0.311]}, "uniaxial_stress_along_[1 0 0]_unless_another_is_named": {"strain_%": [-1.0, 0.0, 1.0], "stress_GPa": [-2.82, 0.0, 3.0], "volume_change_per_unit_strain": 0.34, "band_gap_eV": [4.99, 5.456, 5.163], "rise_of_the_valence_top_beyond_its_mean_slope_meV": [78, 0, 32], "charge_+1": {"direction": ["[1 0 0]", null, "[0 1 0]"], "change_in_formation_energy_meV": [143, 0, -12], "the_same_at_the_conduction_band_meV": [-323, 0, -305], "mean_distance_from_Mg_to_its_6_nearest_O_Å": [2.006, 2.012, 2.016]}, "charge_0": {"direction": ["[1 0 0]", null, "[0 1 0]"], "change_in_formation_energy_meV": [50, 0, -43], "mean_distance_from_Mg_to_its_6_nearest_O_Å": [1.998, 2.003, 2.006]}, "charge_-1": {"change_in_formation_energy_meV": [-48, 0, -70], "mean_distance_from_Mg_to_its_6_nearest_O_Å": [1.992, 1.996, 2.0]}, "(+1/0)_above_the_valence_band_eV": [0.13, 0.223, 0.193], "(0/-1)_above_the_valence_band_eV": [0.19, 0.288, 0.26]}}, "run_times": ["HSE06 relaxation and search for lower states of the perfect supercell, in the DFT code (160 atoms): 37 s on one H200.", "HSE06 relaxation and search for lower states, in the DFT code, 4 runs (160 atoms): 32 to 57 s each on one H100.", "HSE06 relaxations and searches for lower states under strain of the perfect supercell, in the DFT code, 4 runs (160 atoms): 52 to 96 s each on one H200.", "HSE06 relaxations and searches for lower states under strain, in the DFT code, 3 runs (160 atoms): 261 to 290 s each on one H100.", "DD-r²SCAN relaxation and search for lower states of the perfect supercell, in the DFT code (160 atoms): 49 s on one H200.", "DD-r²SCAN relaxation and search for lower states, in the DFT code, 3 runs (160 atoms): 49 to 68 s each on one H100.", "r²SCAN relaxation and search for lower states of the perfect supercell, in the DFT code (160 atoms): 339 s on 8 vCPUs (AMD EPYC).", "r²SCAN relaxation and search for lower states, in the DFT code, 3 runs (160 atoms): 244 to 690 s each on 8 vCPUs (Intel Xeon).", "HSEsol relaxation and search for lower states of the perfect supercell, in the DFT code (160 atoms): 37 s on one H200.", "HSEsol relaxation and search for lower states, in the DFT code, 3 runs (160 atoms): 47 to 74 s each on one H100."]}